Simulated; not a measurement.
{"material": "Fm-3m ZrN(100) on I23 Bi₁₂GeO₂₀(100)", "family": "metals on semiconductors and insulators", "design": {"substrate": "Bi12GeO20", "film": "ZrN", "fit": 1}, "method": "One abrupt interface between two stoichiometric slabs in vacuum, at 0 K, with the film strained to the substrate. Indices are on the axes of each space group's standard setting. Each crystal was relaxed beforehand in r²SCAN+rVV10 in VASP. The learned potential PET-MAD ranked its faces and endings, and with D3 chose the arrangement, and but for magnetic metals and some other magnets set the film's thinning and inner displacements and each slab's far face, which DFT holds as they are. r²SCAN+rVV10 in our DFT code (PAW, 480 eV, dipole correction) relaxed up to 6 Å on each side of the interface, and the same atoms of each slab alone, for up to three pairs of endings. The values are those of the pair with the highest work of separation less the cost of its two cuts, which is the potential's less what the bare slabs gain in DFT. That pair's bare substrate is then looked up in a table, made once beforehand, of the slabs that this library's calculations relaxed for the same cut of that face. The lowest in the same cell and on the same k-mesh is taken, unless one on another mesh, or in a smaller cell that tiles this one, is clearly lower. Any with more paired anions is passed over. The table's slab is run as it stands, in this cell and on this k-mesh, and here it's 0.13 J/m² lower than the search's own. So the work of separation, the substrate's bare levels and the dipole are that slab's. The bare film is the search's own, and may not be its lowest. The field that carries the joined cell's band edges to the interface is still fitted with the search's own slab. Band edges are those of the unstrained bulk crystals in HSE06, plus any spin–orbit shift, lined up by the atoms' potentials in each slab's middle, and followed to the interface along any field there. The spin–orbit shifts of Bi₁₂GeO₂₀ are HSE06's own, on that build. They're how far the whole zone's edges move, against the mean potential, when the coupling is turned on.", "check_against_measurements": {"summary": "The barriers were compared with published measurements on 249 pairs, whatever face was measured and with a pair's two barriers related by its measured gap, and were 0.45 eV off for electrons and 0.53 for holes (root mean square), with the largest misses on wide gaps. Their differences between two substrates under one metal beat predicting none, though for electrons only narrowly without the gaps of over 5 eV, but those between two metals on one substrate didn't: they were 0.44 eV off against 0.38, though 70% of those measured at 0.2 eV or more had the right sign. The works were compared with those of 62 pairs, mostly from liquid drops on ceramics or glass and then raised by 28% (the median by which the solid metals' calculated surface energies exceed their liquids' measured surface tensions), and were 0.76 J/m² too high on average, most of all on nitrides, SiC and diamond, and their differences were worse than predicting none (1.04 against 0.54 J/m²). The dipole is unchecked. Where two metals' barriers were calculated to differ by 0.65 eV or more, the measured difference was typically a third of that, so a ranking of metals is the calculation's, and may not hold in real contacts. The 25 electron barriers that were calculated at 0.6 eV or less, with 1.5 eV or more for holes, were 0.5 eV too low on average. About a fifth of the library was added after this comparison: most of its magnets, ordered alloys and semimetals, every crystal of over 24 atoms, and those with Pr, Nd or a noble gas. Eleven electron barriers with those metals, seven of them Cr's, were then 0.77 eV off, or 0.43 without Cr on BN, which was 2.2 eV too low. Three more were stopped unfinished.", "properties": {"electron barrier": {"bar": "missed, with an error in a change of substrate of 0.63 eV, against a bar of 0.40 and 1.31 for predicting no change", "least_change_taken_as_resolved": "0.65 eV"}, "hole barrier": {"bar": "missed, with an error in a change of substrate of 0.80 eV, against a bar of 0.40 and 1.71 for predicting no change", "least_change_taken_as_resolved": "0.8 eV"}}, "failed": {"a barrier's change between two metals on one substrate": "an error of 0.44 eV, against a bar of 0.40 and 0.38 for predicting no change", "work of separation": "an error in a change of 1.04 J/m², against a bar of 0.45 and 0.54 for predicting no change"}}, "known_limit": "Against measurements of liquid metals on crystals with a gap, this method's works of separation did worse than predicting no change. They are those of ideal, clean faces, and can be many times the measured ones, above all on diamond, SiC and nitrides.", "warnings": ["Only those faces of Bi₁₂GeO₂₀ that have small cells were tried, so it may have one of lower energy.", "Nothing tests how far the two crystals would react in time, or whether this interface could be grown. Other faces, endings or oxygen contents can give very different values."], "caution": "Some of these results are doubtful; see the notes after them.", "substrate": {"formula": "Bi12GeO20", "space_group": "I23", "lattice_lengths_A": [10.113, 10.113, 10.113], "face": "(100)", "cells_in_the_ending": 1, "outer_planes_before_relaxing": "O₂, Bi₄O₂ at 0.5 Å, O₄ at 1.2 Å, Bi₄O₂ at 1.8 Å", "on_the_relaxed_bare_face": "each element's outermost atom lies at a depth of 0.0 Å for Bi, 0.3 Å for O and 3.9 Å for Ge", "hse06_gap_eV": 3.22, "r2scan_rvv10_gap_without_spin_orbit_coupling_eV": 2.82, "spin_orbit_coupling_included": true, "bare_ionisation_energy_eV": 5.65, "bare_electron_affinity_eV": 2.44}, "film": {"formula": "ZrN", "space_group": "Fm-3m", "lattice_lengths_A": [4.58, 4.58, 4.58], "face": "(100)", "cells_in_the_ending": 1, "outer_planes_before_relaxing": "ZrN, ZrN at 2.3 Å", "on_the_relaxed_bare_face": "each element's outermost atom lies at a depth of 0.0 Å for N and 0.2 Å for Zr", "note": "The lattice lengths are the unstrained crystal's, and the bare levels the strained film's.", "bare_work_function_eV": 2.16}, "fit": "10 cells of ZrN(100) on 1 of Bi₁₂GeO₂₀(100), with [021] along [001], in 102.3 Å² and 252 atoms; the film is strained by −1.3% and −1.3% in the plane and +0.6% along its normal", "values": {"electron_barrier_eV": 0.07, "hole_barrier_eV": 3.14, "work_of_separation_J_per_m2": 2.09, "shortest_distance_across_A": 1.96, "interface_dipole_eV": -0.35}, "standard_errors": {}, "definitions": {"electron_barrier_eV": "The substrate's conduction edge less the Fermi level.", "hole_barrier_eV": "The Fermi level less the substrate's valence edge.", "work_of_separation_J_per_m2": "The energy to part the interface into two relaxed slabs, with the film still strained.", "shortest_distance_across_A": "The shortest distance between an atom of the substrate and one of the film.", "interface_dipole_eV": "How far joining raises the film's levels against the substrate's, from where a common vacuum level puts them."}, "search": ["the learned potential PET-MAD, with D3's dispersion, relaxed 32 placings of 2 pairs of endings, and has a work of separation of 1.98 J/m² for this one, against its own bare slabs", "Bi₁₂GeO₂₀ ends, before relaxing and in one cell of its face, in O₂, Bi₄O₂ at 0.5 Å, O₄ at 1.2 Å, Bi₄O₂ at 1.8 Å", "ZrN ends, before relaxing and in one cell of its face, in ZrN, ZrN at 2.3 Å"], "other_endings": ["with Bi₁₂GeO₂₀ ending in O₂, Bi₂GeO₄ at 1.0 Å, Bi₂ at 1.2 Å, O₂ at 2.0 Å, the search's own cells rank 0.45 J/m² behind in the same DFT, and that pair was taken no further"], "bonding": "shortest distance across 1.96 Å (Zr–O, the film's atom first); contacts within 1.17 times their covalent radii and 0.7 Å of both atoms' shortest: Zr–O 6.8 per nm² at 1.96–2.09 Å, Zr–Bi 2.9 per nm² at 3.15–3.28 Å", "structure": {"cell_A": [[10.113, 0.0, 0.0], [0.0, 10.113, 0.0], [0.0, 0.0, 48.0]], "symbols": "O O Bi Bi O O Ge O O Bi Bi O O O O Bi Bi Bi Bi O O O O O O O O Bi Bi Bi Bi O O O O Bi Bi O O Ge O O Bi Bi O O O O Bi Bi Bi Bi O O O O O O O O Bi Bi Bi Bi O O O O Bi Bi O O Ge O O Bi Bi O O O O Bi Bi Bi Bi O O O O O O O O Bi Bi Bi Bi O O O O Bi Bi O O Ge O O Bi Bi O O O O Bi Bi Bi Bi O O O O O O O O Bi Bi Bi Bi O O Zr N Zr N Zr N Zr N Zr N Zr N Zr N Zr N Zr N Zr N Zr N Zr N Zr N Zr N Zr N Zr N Zr N Zr N Zr N Zr N Zr N Zr N Zr N Zr N Zr N Zr N Zr N Zr N Zr N Zr N Zr N Zr N Zr N Zr N Zr N Zr N Zr N Zr N Zr N Zr N Zr N Zr N Zr N Zr N Zr N Zr N Zr N Zr N Zr N Zr N Zr N Zr N Zr N Zr N Zr N Zr N Zr N Zr N Zr N Zr N", "substrate_atoms": 132, "positions_from_the_learned_potential_A": [[8.97, 1.0, 7.14], [1.14, 9.11, 7.15], [8.58, 6.89, 8.36], [1.54, 3.21, 8.36], [6.22, 2.24, 8.04], [3.9, 7.87, 8.04], [0.0, 10.11, 7.98], [3.36, 2.31, 8.55], [6.75, 7.79, 8.55], [1.97, 7.25, 7.97], [8.15, 2.86, 7.98], [9.19, 9.02, 9.05], [0.92, 1.1, 9.05], [2.46, 5.1, 9.21], [7.65, 5.0, 9.21], [3.31, 10.02, 9.67], [6.8, 0.09, 9.67], [4.95, 3.21, 9.62], [5.17, 6.89, 9.63], [1.92, 8.06, 9.95], [8.2, 2.05, 9.96], [9.6, 6.61, 10.3], [0.51, 3.51, 10.29], [4.98, 8.79, 10.54], [5.13, 1.32, 10.54], [6.86, 6.84, 11.25], [3.25, 3.27, 11.25], [9.95, 1.7, 11.22], [0.16, 8.41, 11.22], [8.11, 5.15, 11.27], [2.0, 4.96, 11.27], [7.62, 9.94, 11.62], [2.49, 0.17, 11.62], [3.97, 6.05, 12.03], [6.15, 4.06, 12.03], [3.29, 1.82, 12.87], [6.83, 8.29, 12.87], [1.35, 7.56, 12.9], [8.76, 2.56, 12.9], [5.06, 5.06, 13.02], [8.76, 7.56, 13.15], [1.35, 2.56, 13.15], [6.83, 1.82, 13.18], [3.29, 8.29, 13.18], [4.03, 4.03, 14.05], [6.08, 6.08, 14.05], [7.61, 0.12, 14.37], [2.5, 9.99, 14.37], [8.29, 4.9, 14.8], [1.82, 5.21, 14.8], [9.96, 8.34, 14.85], [0.15, 1.77, 14.85], [7.04, 3.08, 15.0], [3.08, 7.04, 15.0], [4.93, 1.35, 15.52], [5.18, 8.76, 15.52], [9.99, 3.71, 15.58], [0.12, 6.4, 15.58], [1.98, 1.98, 16.1], [8.13, 8.13, 16.1], [4.9, 6.83, 16.26], [5.21, 3.29, 16.26], [3.23, 0.15, 16.31], [6.88, 9.96, 16.31], [2.56, 4.93, 16.73], [7.56, 5.18, 16.73], [9.09, 1.02, 17.06], [1.02, 9.09, 17.06], [8.34, 6.88, 17.93], [1.77, 3.23, 17.93], [6.4, 2.5, 17.96], [3.71, 7.61, 17.96], [0.0, 0.0, 18.08], [3.71, 2.5, 18.2], [6.4, 7.61, 18.2], [1.77, 6.88, 18.23], [8.34, 3.23, 18.23], [9.09, 9.09, 19.1], [1.02, 1.02, 19.1], [2.56, 5.18, 19.43], [7.56, 4.93, 19.43], [3.23, 9.96, 19.85], [6.88, 0.15, 19.85], [4.9, 3.29, 19.91], [5.21, 6.83, 19.91], [1.98, 8.13, 20.06], [8.13, 1.98, 20.06], [9.99, 6.4, 20.58], [0.12, 3.71, 20.58], [4.93, 8.76, 20.64], [5.18, 1.35, 20.64], [7.04, 7.04, 21.16], [3.08, 3.08, 21.16], [9.96, 1.77, 21.31], [0.15, 8.34, 21.31], [8.29, 5.21, 21.37], [1.82, 4.9, 21.37], [7.64, 9.99, 21.81], [2.56, 0.15, 21.86], [4.18, 6.17, 22.27], [5.91, 3.82, 22.41], [3.44, 1.83, 22.9], [6.88, 8.3, 22.92], [1.4, 7.29, 22.82], [8.78, 2.76, 22.83], [5.08, 5.06, 23.36], [8.8, 7.44, 23.04], [1.55, 2.31, 23.72], [6.96, 1.92, 23.24], [3.26, 8.07, 23.08], [3.9, 4.27, 24.37], [6.31, 5.98, 24.2], [8.12, 9.47, 24.62], [0.96, 9.33, 24.96], [8.39, 4.33, 25.61], [2.35, 4.98, 25.85], [9.52, 7.89, 25.04], [1.16, 1.45, 25.61], [7.56, 2.44, 25.33], [3.28, 7.26, 25.09], [3.14, 0.52, 25.58], [4.69, 8.6, 27.18], [9.79, 3.7, 27.02], [1.06, 6.69, 27.02], [2.53, 2.95, 26.89], [7.68, 7.88, 27.03], [5.72, 6.72, 26.39], [5.01, 1.79, 26.11], [2.57, 8.66, 26.54], [7.51, 0.2, 26.57], [3.85, 5.58, 27.18], [6.94, 4.84, 27.06], [6.82, 9.73, 40.64], [8.84, 0.63, 40.86], [7.83, 7.71, 38.45], [6.82, 9.74, 38.48], [6.82, 9.74, 36.16], [4.79, 8.72, 36.16], [7.83, 7.71, 33.86], [6.82, 9.74, 33.86], [6.82, 9.73, 31.58], [7.83, 7.71, 31.49], [7.85, 7.73, 29.07], [6.81, 9.74, 29.29], [7.83, 2.66, 40.64], [9.85, 3.67, 40.86], [8.84, 0.64, 38.45], [7.83, 2.66, 38.48], [7.83, 2.66, 36.16], [5.81, 1.65, 36.16], [8.84, 0.63, 33.86], [7.83, 2.66, 33.86], [7.83, 2.68, 31.57], [8.84, 0.64, 31.52], [8.86, 0.65, 29.34], [7.83, 2.66, 29.25], [8.84, 5.69, 40.64], [0.75, 6.7, 40.86], [9.85, 3.67, 38.45], [8.84, 5.69, 38.48], [8.84, 5.69, 36.16], [6.82, 4.68, 36.16], [9.85, 3.67, 33.86], [8.84, 5.69, 33.86], [8.85, 5.69, 31.54], [9.85, 3.68, 31.49], [9.84, 3.65, 29.03], [8.87, 5.71, 29.27], [3.78, 0.63, 40.64], [5.81, 1.64, 40.86], [4.79, 8.73, 38.45], [3.78, 0.63, 38.48], [3.78, 0.63, 36.16], [1.76, 9.74, 36.16], [4.79, 8.72, 33.86], [3.78, 0.63, 33.86], [3.78, 0.66, 31.58], [4.8, 8.72, 31.53], [4.79, 8.75, 29.2], [3.74, 0.64, 29.28], [4.8, 3.67, 40.64], [6.82, 4.68, 40.86], [5.81, 1.65, 38.45], [4.8, 3.67, 38.48], [4.79, 3.67, 36.16], [2.77, 2.66, 36.16], [5.81, 1.65, 33.86], [4.79, 3.67, 33.86], [4.78, 3.67, 31.57], [5.81, 1.65, 31.5], [5.77, 1.66, 29.27], [4.78, 3.66, 29.31], [5.81, 6.7, 40.64], [7.83, 7.71, 40.86], [6.82, 4.68, 38.45], [5.81, 6.7, 38.48], [5.81, 6.7, 36.16], [3.78, 5.69, 36.16], [6.82, 4.68, 33.86], [5.81, 6.7, 33.86], [5.82, 6.7, 31.57], [6.82, 4.69, 31.49], [6.83, 4.65, 29.14], [5.82, 6.69, 29.22], [0.75, 1.64, 40.64], [2.77, 2.65, 40.86], [1.76, 9.74, 38.45], [0.75, 1.65, 38.48], [0.75, 1.65, 36.16], [8.84, 0.63, 36.16], [1.76, 9.74, 33.86], [0.75, 1.65, 33.86], [0.76, 1.68, 31.57], [1.76, 9.73, 31.56], [1.75, 9.75, 29.43], [0.76, 1.65, 29.2], [1.76, 4.68, 40.64], [3.79, 5.69, 40.86], [2.77, 2.66, 38.45], [1.76, 4.68, 38.48], [1.76, 4.68, 36.16], [9.85, 3.67, 36.16], [2.77, 2.66, 33.86], [1.76, 4.68, 33.86], [1.75, 4.67, 31.55], [2.77, 2.67, 31.49], [2.77, 2.67, 28.9], [1.75, 4.67, 29.29], [2.77, 7.71, 40.64], [4.8, 8.72, 40.86], [3.78, 5.69, 38.45], [2.77, 7.71, 38.48], [2.77, 7.71, 36.16], [0.75, 6.7, 36.16], [3.78, 5.69, 33.86], [2.77, 7.71, 33.86], [2.77, 7.69, 31.59], [3.78, 5.69, 31.53], [3.79, 5.67, 29.25], [2.76, 7.71, 29.35], [9.85, 8.72, 40.64], [1.76, 9.73, 40.86], [0.75, 6.7, 38.45], [9.85, 8.72, 38.48], [9.85, 8.72, 36.16], [7.83, 7.71, 36.16], [0.75, 6.7, 33.86], [9.85, 8.72, 33.86], [9.84, 8.7, 31.58], [0.75, 6.69, 31.51], [0.77, 6.7, 28.97], [9.87, 8.72, 29.23]], "relaxed_positions_A": [[8.97, 1.0, 7.14], [1.14, 9.11, 7.15], [8.58, 6.89, 8.36], [1.54, 3.21, 8.36], [6.22, 2.24, 8.04], [3.9, 7.87, 8.04], [0.0, 10.11, 7.98], [3.36, 2.31, 8.55], [6.75, 7.79, 8.55], [1.97, 7.25, 7.97], [8.15, 2.86, 7.98], [9.19, 9.02, 9.05], [0.92, 1.1, 9.05], [2.46, 5.1, 9.21], [7.65, 5.0, 9.21], [3.31, 10.02, 9.67], [6.8, 0.09, 9.67], [4.95, 3.21, 9.62], [5.17, 6.89, 9.63], [1.92, 8.06, 9.95], [8.2, 2.05, 9.96], [9.6, 6.61, 10.3], [0.51, 3.51, 10.29], [4.98, 8.79, 10.54], [5.13, 1.32, 10.54], [6.86, 6.84, 11.25], [3.25, 3.27, 11.25], [9.95, 1.7, 11.22], [0.16, 8.41, 11.22], [8.11, 5.15, 11.27], [2.0, 4.96, 11.27], [7.62, 9.94, 11.62], [2.49, 0.17, 11.62], [3.97, 6.05, 12.03], [6.15, 4.06, 12.03], [3.29, 1.82, 12.87], [6.83, 8.29, 12.87], [1.35, 7.56, 12.9], [8.76, 2.56, 12.9], [5.06, 5.06, 13.02], [8.76, 7.56, 13.15], [1.35, 2.56, 13.15], [6.83, 1.82, 13.18], [3.29, 8.29, 13.18], [4.03, 4.03, 14.05], [6.08, 6.08, 14.05], [7.61, 0.12, 14.37], [2.5, 9.99, 14.37], [8.29, 4.9, 14.8], [1.82, 5.21, 14.8], [9.96, 8.34, 14.85], [0.15, 1.77, 14.85], [7.04, 3.08, 15.0], [3.08, 7.04, 15.0], [4.93, 1.35, 15.52], [5.18, 8.76, 15.52], [9.99, 3.71, 15.58], [0.12, 6.4, 15.58], [1.98, 1.98, 16.1], [8.13, 8.13, 16.1], [4.9, 6.83, 16.26], [5.21, 3.29, 16.26], [3.23, 0.15, 16.31], [6.88, 9.96, 16.31], [2.56, 4.93, 16.73], [7.56, 5.18, 16.73], [9.09, 1.02, 17.06], [1.02, 9.09, 17.06], [8.34, 6.88, 17.93], [1.77, 3.23, 17.93], [6.4, 2.5, 17.96], [3.71, 7.61, 17.96], [0.0, 0.0, 18.08], [3.71, 2.5, 18.2], [6.4, 7.61, 18.2], [1.77, 6.88, 18.23], [8.34, 3.23, 18.23], [9.09, 9.09, 19.1], [1.02, 1.02, 19.1], [2.56, 5.18, 19.43], [7.56, 4.93, 19.43], [3.23, 9.96, 19.85], [6.88, 0.15, 19.85], [4.9, 3.29, 19.91], [5.21, 6.83, 19.91], [1.98, 8.13, 20.06], [8.13, 1.98, 20.06], [9.99, 6.4, 20.58], [0.12, 3.71, 20.58], [4.93, 8.76, 20.64], [5.18, 1.35, 20.64], [7.04, 7.04, 21.16], [3.08, 3.08, 21.16], [9.96, 1.77, 21.31], [0.15, 8.34, 21.31], [8.29, 5.21, 21.37], [1.82, 4.9, 21.37], [7.62, 9.94, 21.77], [2.48, 0.14, 21.78], [4.18, 6.05, 22.06], [5.87, 3.83, 22.32], [3.4, 1.81, 22.91], [6.83, 8.29, 22.9], [1.3, 7.34, 23.04], [8.76, 2.78, 22.82], [4.96, 5.07, 23.36], [8.75, 7.44, 22.97], [1.45, 2.37, 23.52], [6.88, 2.0, 23.13], [3.23, 8.03, 23.3], [3.88, 3.92, 24.21], [6.42, 5.72, 24.17], [8.03, 9.41, 24.55], [0.7, 9.64, 24.82], [8.33, 4.4, 25.47], [2.46, 4.96, 25.69], [9.61, 7.92, 24.91], [1.04, 1.61, 25.47], [7.37, 2.55, 25.23], [3.94, 6.43, 24.6], [3.04, 0.79, 25.34], [4.69, 8.73, 27.0], [9.72, 3.7, 26.9], [1.13, 6.77, 26.87], [2.56, 3.04, 26.86], [7.76, 8.06, 26.96], [5.65, 6.71, 26.19], [5.09, 1.77, 25.98], [2.55, 8.89, 26.26], [7.54, 0.12, 26.46], [3.95, 5.57, 27.06], [6.9, 4.9, 26.95], [6.84, 9.81, 40.52], [8.87, 0.71, 40.74], [7.85, 7.79, 38.33], [6.84, 9.81, 38.36], [6.84, 9.81, 36.04], [4.82, 8.8, 36.04], [7.85, 7.79, 33.74], [6.84, 9.81, 33.74], [6.83, 9.8, 31.47], [7.86, 7.79, 31.36], [7.89, 7.79, 28.98], [6.84, 9.82, 29.19], [7.85, 2.73, 40.52], [9.88, 3.74, 40.74], [8.86, 0.71, 38.33], [7.85, 2.74, 38.36], [7.85, 2.74, 36.04], [5.83, 1.72, 36.04], [8.86, 0.71, 33.74], [7.85, 2.74, 33.74], [7.86, 2.77, 31.46], [8.87, 0.71, 31.4], [8.89, 0.73, 29.25], [7.85, 2.73, 29.17], [8.86, 5.77, 40.52], [0.78, 6.78, 40.74], [9.87, 3.75, 38.33], [8.86, 5.77, 38.36], [8.86, 5.77, 36.04], [6.84, 4.76, 36.04], [9.87, 3.75, 33.74], [8.86, 5.77, 33.74], [8.89, 5.77, 31.45], [9.87, 3.75, 31.35], [9.87, 3.75, 28.89], [8.88, 5.78, 29.16], [3.81, 0.71, 40.52], [5.83, 1.72, 40.74], [4.82, 8.8, 38.33], [3.81, 0.71, 38.36], [3.81, 0.71, 36.04], [1.78, 9.81, 36.04], [4.82, 8.8, 33.74], [3.81, 0.71, 33.74], [3.8, 0.73, 31.47], [4.81, 8.8, 31.38], [4.81, 8.82, 29.02], [3.79, 0.73, 29.18], [4.82, 3.75, 40.52], [6.84, 4.76, 40.74], [5.83, 1.73, 38.33], [4.82, 3.75, 38.36], [4.82, 3.75, 36.04], [2.8, 2.74, 36.04], [5.83, 1.72, 33.74], [4.82, 3.75, 33.74], [4.8, 3.74, 31.47], [5.84, 1.73, 31.4], [5.79, 1.74, 29.19], [4.81, 3.73, 29.22], [5.83, 6.78, 40.52], [7.86, 7.79, 40.74], [6.84, 4.76, 38.33], [5.83, 6.78, 38.36], [5.83, 6.78, 36.04], [3.81, 5.77, 36.04], [6.84, 4.76, 33.74], [5.83, 6.78, 33.74], [5.85, 6.78, 31.46], [6.84, 4.76, 31.35], [6.85, 4.73, 29.02], [5.83, 6.78, 29.12], [0.77, 1.72, 40.52], [2.8, 2.73, 40.74], [1.78, 9.82, 38.33], [0.77, 1.72, 38.36], [0.77, 1.72, 36.04], [8.86, 0.71, 36.04], [1.78, 9.81, 33.74], [0.77, 1.72, 33.74], [0.79, 1.76, 31.47], [1.77, 9.82, 31.4], [1.79, 9.82, 29.22], [0.78, 1.73, 29.14], [1.79, 4.76, 40.52], [3.81, 5.77, 40.74], [2.8, 2.74, 38.33], [1.79, 4.76, 38.36], [1.78, 4.76, 36.04], [9.87, 3.75, 36.04], [2.8, 2.74, 33.74], [1.78, 4.76, 33.74], [1.76, 4.76, 31.45], [2.79, 2.74, 31.36], [2.78, 2.75, 28.85], [1.78, 4.76, 29.19], [2.8, 7.79, 40.52], [4.82, 8.8, 40.74], [3.81, 5.77, 38.33], [2.8, 7.79, 38.36], [2.8, 7.79, 36.04], [0.77, 6.78, 36.04], [3.81, 5.77, 33.74], [2.8, 7.79, 33.74], [2.79, 7.78, 31.47], [3.81, 5.77, 31.39], [3.8, 5.75, 29.13], [2.8, 7.78, 29.23], [9.88, 8.8, 40.52], [1.79, 9.81, 40.74], [0.77, 6.78, 38.33], [9.88, 8.8, 38.36], [9.87, 8.8, 36.04], [7.85, 7.79, 36.04], [0.77, 6.78, 33.74], [9.87, 8.8, 33.74], [9.88, 8.76, 31.46], [0.78, 6.78, 31.38], [0.8, 6.78, 28.8], [9.89, 8.8, 29.17]], "largest_force_eV_per_A": 0.044}, "notes_on_the_results": {"warnings": ["The joined cell has rearranged, moving an atom of O in Bi₁₂GeO₂₀ by 2.0 Å, and another search could end elsewhere.", "The crystals have begun to react or mix, and the values include that. These atoms have lost at least half of their shortest bonds to their own crystal, and are bonded to the other: 1 O of Bi₁₂GeO₂₀ (from Bi to Zr).", "Alone, the slab of Bi₁₂GeO₂₀ has rearranged, moving an atom of O by 2.0 Å. Its bare levels are that slab's, and the work is measured against it.", "The method joins the film to the table's slab again only where under 0.5 J/m² of work is left, so this joined cell is the search's own, and may not be the lowest. A lower one would have a higher work, and could have another line-up and dipole.", "The comparison with measurements had each search's own bare slabs and joined cell, so it doesn't test a work that is found this way.", "The comparison with measurements had no search of the whole zone, and took every spin–orbit shift from r²SCAN, so it doesn't test how the edges of Bi₁₂GeO₂₀ are found here."]}, "run_times": ["structure search with the learned potential PET-MAD and D3 (252 atoms): 1,056 s on 16 vCPUs (AMD EPYC).", "r²SCAN+rVV10 potentials and edges of a bulk crystal in our DFT code (33 atoms): 10 s on 16 vCPUs (AMD EPYC).", "HSE06 band edges of a bulk crystal in our DFT code (33 atoms): 19 s on 60 vCPUs (AMD EPYC).", "r²SCAN+rVV10 relaxation of a slab in our DFT code, 5 runs (120 to 252 atoms): 103 to 1,659 s each on 16 vCPUs (AMD EPYC).", "r²SCAN+rVV10 single point of a slab in our DFT code, 2 runs (252 atoms): 441 to 769 s each on 60 vCPUs (Intel Xeon).", "r²SCAN+rVV10 single point of a slab in our DFT code, 3 runs (120 to 132 atoms): 102 to 261 s each on 16 vCPUs (AMD EPYC, Intel Xeon).", "r²SCAN+rVV10 single point of the table's slab in our DFT code (132 atoms): 285 s on 16 vCPUs (AMD EPYC).", "HSE06 band edges of Bi₁₂GeO₂₀, at listed points and over the zone, in our DFT code (33 atoms): 41 s on 16 vCPUs (AMD EPYC).", "HSE06 band edges of Bi₁₂GeO₂₀ over the zone, without and with spin–orbit coupling, each started from r²SCAN, in our DFT code (33 atoms): 782 s on 16 vCPUs (Intel Xeon)."]}